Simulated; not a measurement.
{"film": "amorphous In–Ga–Zn oxide (In:Ga:Zn = 2:3:1)", "defect": "an added N₂ molecule", "series": "N₂ molecules in amorphous In–Ga–Zn oxide (In:Ga:Zn = 2:3:1), from site to site", "method": "Plane-wave PAW DFT in our DFT code, at the one k-point (¼, ¼, ¼) and at the film's own fixed lattice. r²SCAN found the structures, with the middle of a smooth cutoff at 330 eV in the searches and then at 540 eV. HSE06, DD-PBE0 and HISS are single points at those structures, at 510 eV. DD-PBE0 has 1/ε∞ = 0.282 of exact exchange, by the film's calculated ε∞, and HISS is a double range-separated hybrid. An even number of electrons was relaxed without spin, and then tested for a lower magnetic state in r²SCAN, but not in the hybrids. \"HSE06, relaxed\" is no single point, but has each structure converged again in HSE06. At each charge DFT relaxed starting structures about the site. Where a first round of those gave a form of the wanted sort, with an even number of electrons, a learned potential proposed more. The lowest form of that sort was taken, which needn't be the lowest in the cell. Where hops were searched, it then settled, step by step, into any lower minimum that it reaches with its charge kept, either over less than 0.2 eV or, if that minimum is no hop away, by a way no higher than its lowest hop. The film wasn't annealed about it. Only whole, neutral N₂ was searched. The first starts lay within about 3.5 Å of the chosen O, and were followed wherever they relaxed to. No dispersion correction was added, which would lower a molecule's energy in the film. Its turning and rattling are treated as harmonic vibrations, which is crude in a wide void. A formation energy counts from the free molecule at rest. The edges are from a 2×2×2 mesh through Γ. Electrons that spread over more than a quarter of the atoms are the band's, and give no value. Atoms' charges and spins, lengths and harmonic wavenumbers are r²SCAN's, the last with all but the defect's own atoms held. A free energy adds the ideal gases, those atoms' modes and an O₂'s spin states, less the chosen O's three modes for each O of the film that those atoms include or replace, and no other change in the film's vibrations or edges. To see whether the glass itself had relaxed, each of r²SCAN's forms was undone and relaxed, which can miss a gain. A form one hop away wasn't, and may include one. It's the end of a hop that was recorded, and others may end lower. In, Ga and Zn count as bonded to O, F or N within 2.65, 2.35 and 2.5 Å, and to Cl within 0.35 more. Two anions are bonded within 2.1 Å, or 2.3 with Cl. A metal's count of O leaves out an added O₂. Its bond to O is broken or made if it passes that length by 0.15 Å on both sides. Coordinates are in Å from the middle of the defect's anions, or from the O that has most of a lone hole, as are a form's distances to the chosen site and to other forms. The film's change leaves out any atom that is added or taken out, with its bonds.", "film's_making": "The film is modelled by 8 cubic, periodic and stoichiometric cells of 174 atoms, with no surface and no hydrogen of their own. A learned potential cooled each from a melt, at 10 K/ps from 1,900 to 700 K, at no pressure. r²SCAN relaxed the cells to zero pressure, though a cube keeps a shear stress of about 1 GPa, and aged them: it put a vacancy (neutral, and +2) or a proton at each O, or a hydride beside each metal atom, relaxed, undid that and relaxed again, and kept any form that was over 0.04 eV lower with no O–O or metal–metal bond. A wider search can still find lower ones. A sputtered or ALD film isn't made so, and its structure may differ.", "known_errors": "At 30 sites of ten such defects in three compositions, r²SCAN's search was repeated with up to twice the starts and other random shakes. Of their 55 forms, 51 kept their energy within 0.05 eV. The other four differed by 0.3 to 0.5 eV (20 to 35% of r²SCAN's mean gap), two each way, so a search can miss a lower form. In cells four times as large, relaxed again in r²SCAN at the lower cutoff and with no new search, 55 formation energies moved by 0.13 eV, and 39 levels by 0.12 (root mean squares; both about 9% of that gap). Those of charged added O, of two holes and of two trapped electrons moved by up to 0.5. At the same structures, 16 r²SCAN levels differed in VASP by 0.04 eV, and 47 formation energies by 0.08 (root mean squares; 3 and 6% of that gap).", "lab_check": "No energy or level of this defect in an amorphous film was compared with a measurement, so those and their trends with composition are unchecked.", "cell": {"atoms": "In24 Ga36 Zn12 O102", "side_Å": 13.04, "film's_density_g/cm³": 5.81}, "site": "cell 4, site 130, an O that was chosen beside its cell's widest void", "cell's_gap_eV": {"r²SCAN": 1.7, "HSE06": 2.83, "DD-PBE0": 3.84, "HISS": 3.78, "HSE06, relaxed": 2.9}, "charges": [{"charge": "0", "starting_structures": "27", "it_is": "an N₂ molecule", "bonds": ["N–N at 1.095 Å"], "its_anions": [{"atom": "N", "its_metals_(and_how_many_O_each_has)": "none", "Bader_charge_e": -0.01}, {"atom": "N", "its_metals_(and_how_many_O_each_has)": "none", "Bader_charge_e": -0.1}], "from_the_chosen_site_Å": 2.59, "film's_change": {"furthest_move": "O by 0.91 Å", "move_over_0.5_Å": "3 O and 1 In", "bonds_broken": "1 In–O and 1 Ga–O", "bonds_made": "1 In–O and 1 Ga–O"}, "atoms_within_3.5_Å_xyz": "N -0.46 0.29 -0.06; N 0.46 -0.29 0.06; O -0.23 -1.88 -1.88; O 0.42 1.86 1.92; O 0.17 2.53 -1.31; O 2.42 1.54 0.34; O -2.41 -0.51 1.58; Ga 0.95 2.76 0.38; In -0.75 -1.52 2.45; O -0.37 -2.87 0.76; Zn 1.94 0.58 2.22; Ga 1.04 -2.78 -0.51; In -3.11 -0.43 -0.38; O -2.50 1.00 -1.81; O 1.20 -1.10 2.83; Ga 1.08 -1.00 -2.93; O 2.32 -1.71 -1.58; O 0.14 0.56 -3.39; In 3.40 0.08 -0.73", "its_own_atoms'_wavenumbers_cm⁻¹": [2370, 272, 252, 217, 192, 109], "formation_energy_eV": {"r²SCAN": 1.01, "HSE06": 1.48, "DD-PBE0": 1.45, "HISS": 1.41, "HSE06, relaxed": 1.49}, "to_add_for_a_free_energy_eV": {"against": "1 bar of N₂"}}], "notes": ["At charge 0, this is the form into which it settled while its hops were searched, 0.07 eV under the first search's lowest in r²SCAN."], "note_on_the_runs": "A run of rough relaxations has up to four, with the time of all and the steps of the longest.", "run_times": ["rough r²SCAN relaxations of a search, in our DFT code, 9 runs (174 to 176 atoms): 110 to 990 s each on 4 vCPUs (AMD EPYC, Intel Xeon).", "relaxations with a learned potential, and not DFT (176 atoms): 11 s on one shared H100.", "r²SCAN relaxation and single point, in our DFT code, 3 runs (174 to 176 atoms): 206 to 381 s each on 8 vCPUs (AMD EPYC, AMD EPYC 9755, Intel Xeon).", "single points in HSE06, DD-PBE0, HISS, with the search for lower states, in our DFT code, 2 runs (176 atoms): 56 to 72 s each on one H100.", "HSE06 relaxation and single point, in our DFT code, 2 runs (176 atoms): 25 s each on one H100.", "r²SCAN force constants by finite differences, in our DFT code, 3 runs (174 to 176 atoms): 226 to 954 s each on 8 vCPUs (AMD EPYC, Intel Xeon).", "the molecule N₂ in each method, with its modes, in our DFT code (2 atoms): 356 s on 8 vCPUs (Intel Xeon).", "rough r²SCAN relaxations of a search, in our DFT code (174 atoms): 9 s on one H200.", "r²SCAN relaxation and single point, in our DFT code (174 atoms): 19 s on one H200.", "single points in HSE06, DD-PBE0, HISS, with the search for lower states, in our DFT code (174 atoms): 41 s on one H200.", "HSE06 relaxation and single point, in our DFT code (174 atoms): 30 s on one H200.", "single points in r²SCAN, HSE06, DD-PBE0, HISS, with the search for lower states, in our DFT code (174 atoms): 136 s on one H200.", "single points in HSE06, with the search for lower states, in our DFT code (174 atoms): 39 s on one H200."]}